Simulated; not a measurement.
{"formula": "Ba2AgAlS4", "space_group": "P2_1/c", "property": "band gap", "method": {"name": "HSE06, without phonons or spin–orbit coupling, but for the values that name the coupling", "program": "dft", "known_error": "In our tests on 80 compounds of Cu or Ag, HSE06 missed the measured gap by 0.35 eV on average, and was usually too narrow."}, "structure": {"cell": {"a": 8.248, "b": 7.039, "c": 14.563, "beta": 106.54}, "sites": [["Ag", "4e", 0.1877, 0.2322, 0.1246], ["Ba", "4e", 0.0612, 0.2186, 0.3765], ["Ba", "4e", 0.4422, 0.715, 0.1363], ["Al", "4e", 0.3048, 0.7357, 0.3645], ["S", "4e", 0.1247, 0.7432, 0.9569], ["S", "4e", 0.2444, 0.5304, 0.755], ["S", "4e", 0.2525, 0.018, 0.7686], ["S", "4e", 0.4216, 0.2423, 0.5467]], "relaxed_in": "r²SCAN+rVV10", "starting_structure": "a guess, made by putting other elements into another crystal's structure, and relaxing or resizing it with learned potentials"}, "values": {"band_gap_eV": 3.02, "gap_type": "direct", "valence_top_at": "Γ", "conduction_bottom_at": "Γ", "least_direct_gap_eV": 3.02, "band_gap_with_spin_orbit_eV": 3.01}, "ground_state": {"method": "r²SCAN+rVV10", "program": "dft", "energy_above_hull_meV_per_atom": 0, "band_gap_eV": 2.4, "magnetic_order": "none"}, "notes_on_the_results": {"notes": ["The gap with spin–orbit coupling is HSE06's, less the 0.01 eV that the coupling takes from the gap in r²SCAN on this structure."]}, "run_times": {"this_property": ["HSE06 single point with band energies (32 atoms, 12 k-points, bands at 6 k-points): 46 s on 32 vCPUs (AMD EPYC).", "r²SCAN single point (32 atoms, 12 k-points): 20 s on 4 vCPUs (AMD EPYC).", "r²SCAN single point (32 atoms, 48 k-points): 18 s on 16 vCPUs (AMD EPYC).", "r²SCAN single point with band energies, 2 runs (32 atoms, 12 k-points): 7 s (bands at 5 k-points) and 42 s (bands at 59 k-points) on 16 vCPUs.", "r²SCAN+SOC single point with band energies (32 atoms, 12 k-points, with a search for the band edges over many further k-points): 39 s on 16 vCPUs (AMD EPYC).", "Together these used 54 vCPU-minutes.", "Of these, the runs added for a study of the band edges with spin–orbit coupling (methods run: r²SCAN, r²SCAN+SOC) used 30 vCPU-minutes.", "A calculation may also rest on runs that weren't added for it."]}}